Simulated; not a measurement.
{"material": "Pnma MoO₃(100) on P4/nmm SnO(001)", "family": "junctions of semiconductors and insulators", "design": {"substrate": "SnO", "film": "MoO3", "fit": 1}, "method": "One abrupt interface between two stoichiometric slabs in vacuum, at 0 K, with the film strained to the substrate. Indices are on the axes of each space group's standard setting. Each crystal was relaxed beforehand in r²SCAN+rVV10 in VASP. The learned potential PET-MAD ranked its faces and endings, and with D3 chose the arrangement, and but for magnetic metals and some other magnets set the film's thinning and inner displacements and each slab's far face, which DFT holds as they are. r²SCAN+rVV10 in our DFT code (PAW, 480 eV, dipole correction) relaxed up to 6 Å on each side of the interface, and the same atoms of each slab alone, for up to three pairs of endings. The values are those of the pair with the highest work of separation less the cost of its two cuts, which is the potential's less what the bare slabs gain in DFT. Band edges are those of the unstrained bulk crystals in HSE06, plus any spin–orbit shift from r²SCAN in VASP, lined up by the atoms' potentials in each slab's middle, and followed to the interface along any field there.", "check_against_measurements": {"summary": "The valence offsets were compared with published measurements on 103 pairs, whatever face was measured, and the conduction offsets on 40, many of them derived from measured gaps. They were 0.91 and 0.93 eV off (root mean square). Half of the valence offsets were within 0.38 eV, but 19 missed by over 1 eV, and the worst by 3.9 eV. Sorted afterwards, those with a face that is said to be made neutral by a partly filled plane, or with a warning of a field, did no better than predicting no change, and those with a gap of over 6 eV were about 1.2 eV off. The work and the dipole are unchecked. About a fifth of the library was added after this comparison: most of its magnets, ordered alloys and semimetals, every crystal of over 24 atoms, and those with Pr, Nd or a noble gas.", "properties": {"valence offset": {"bar": "missed, with a mean error in a change of 0.92 eV, against a bar of 0.35 and 1.76 for predicting no change", "least_change_taken_as_resolved": "0.95 eV"}, "conduction offset": {"bar": "missed, with a mean error in a change of 0.70 eV, against a bar of 0.35 and 1.42 for predicting no change", "least_change_taken_as_resolved": "0.95 eV"}}}, "warnings": ["Nothing tests how far the two crystals would react in time, or whether this interface could be grown. Other faces, endings or oxygen contents can give very different values."], "caution": "Some of these results are doubtful; see the notes after them.", "substrate": {"formula": "SnO", "space_group": "P4/nmm", "lattice_lengths_A": [3.797, 3.797, 4.771], "face": "(001)", "cells_in_the_ending": 1, "outer_planes_before_relaxing": "Sn, O₂ at 1.2 Å, Sn at 2.3 Å", "on_the_relaxed_bare_face": "each element's outermost atom lies at a depth of 0.0 Å for Sn and 1.2 Å for O", "hse06_gap_eV": 0.24, "r2scan_rvv10_gap_without_spin_orbit_coupling_eV": -0.01, "spin_orbit_coupling_included": true, "bare_ionisation_energy_eV": 4.37, "bare_electron_affinity_eV": 4.12}, "film": {"formula": "MoO3", "space_group": "Pnma", "lattice_lengths_A": [13.616, 3.687, 3.901], "face": "(100)", "cells_in_the_ending": 1, "outer_planes_before_relaxing": "O, MoO at 1.8 Å, O at 2.2 Å", "on_the_relaxed_bare_face": "each element's outermost atom lies at a depth of 0.0 Å for O and 1.7 Å for Mo", "note": "The lattice lengths are the unstrained crystal's, and the bare levels the strained film's.", "hse06_gap_eV": 3.2, "r2scan_rvv10_gap_without_spin_orbit_coupling_eV": 2.25, "spin_orbit_coupling_included": true, "bare_ionisation_energy_eV": 9.48, "bare_electron_affinity_eV": 6.27}, "fit": "1 cell of MoO₃(100) on 1 of SnO(001), with [001] along [100], in 14.4 Å² and 44 atoms; the film is strained by +3.0% and −2.7% in the plane and −0.6% along its normal", "values": {"valence_offset_eV": -2.58, "conduction_offset_eV": 0.38, "work_of_separation_J_per_m2": 0.74, "shortest_distance_across_A": 2.99, "interface_dipole_eV": 2.53, "alignment": "straddling (type I), with the lower conduction edge in SnO and the higher valence edge in SnO"}, "standard_errors": {"valence_offset_eV": 0.2, "conduction_offset_eV": 0.2, "interface_dipole_eV": 0.2}, "definitions": {"valence_offset_eV": "The film's valence edge less the substrate's.", "conduction_offset_eV": "The film's conduction edge less the substrate's.", "work_of_separation_J_per_m2": "The energy to part the interface into two relaxed slabs, with the film still strained.", "shortest_distance_across_A": "The shortest distance between an atom of the substrate and one of the film.", "interface_dipole_eV": "How far joining raises the film's levels against the substrate's, from where a common vacuum level puts them.", "standard_errors": "Rough allowances for tied endings, a field in a slab, charge in r²SCAN's bands or a semimetal's gap on the k-mesh. They aren't statistical, and leave out the method's own error."}, "search": ["the learned potential PET-MAD, with D3's dispersion, relaxed 32 placings, and has a work of separation of 0.66 J/m² for this one", "SnO ends, before relaxing and in one cell of its face, in Sn, O₂ at 1.2 Å, Sn at 2.3 Å", "MoO₃ ends, before relaxing and in one cell of its face, in O, MoO at 1.8 Å, O at 2.2 Å"], "other_endings": [], "bonding": "shortest distance across 2.99 Å (O–Sn, the film's atom first); contacts within 1.17 times their covalent radii and 0.7 Å of both atoms' shortest: none", "structure": {"cell_A": [[3.797, 0.0, 0.0], [0.0, 3.797, 0.0], [0.0, 0.0, 56.0]], "symbols": "Sn O O Sn Sn O O Sn Sn O O Sn Sn O O Sn Sn O O Sn O Mo O O O O Mo O O Mo O O O O Mo O O Mo O O O O Mo O", "substrate_atoms": 20, "positions_from_the_learned_potential_A": [[3.79, 1.9, 6.55], [3.79, 0.0, 7.71], [1.89, 1.9, 7.71], [1.89, 0.0, 8.87], [0.0, 1.9, 11.46], [0.0, 0.0, 12.61], [1.9, 1.9, 12.61], [1.9, 0.0, 13.76], [0.0, 1.9, 16.23], [0.0, 0.0, 17.38], [1.9, 1.9, 17.38], [1.9, 0.0, 18.53], [0.0, 1.9, 21.0], [0.0, 0.0, 22.15], [1.9, 1.9, 22.15], [1.9, 0.0, 23.3], [0.01, 1.91, 25.87], [0.01, 0.01, 26.96], [1.9, 1.91, 26.96], [1.9, 0.01, 28.16], [0.14, 0.06, 49.45], [0.25, 0.06, 47.79], [2.0, 0.1, 47.52], [0.05, 1.99, 47.3], [0.05, 0.08, 45.4], [1.91, 1.98, 45.2], [3.65, 2.0, 44.93], [3.76, 1.99, 43.26], [1.87, 0.1, 42.68], [1.76, 0.1, 41.02], [0.02, 0.02, 40.76], [1.97, 1.96, 40.54], [2.0, 0.06, 38.65], [0.15, 2.01, 38.43], [2.21, 1.9, 38.17], [2.1, 1.9, 36.5], [0.21, 0.01, 35.91], [0.28, 0.0, 34.25], [2.04, 3.78, 33.93], [0.11, 1.88, 33.68], [0.09, 3.77, 31.69], [1.95, 1.86, 31.54], [3.71, 1.93, 31.31], [0.02, 1.9, 29.61]], "relaxed_positions_A": [[3.79, 1.9, 6.55], [3.79, 0.0, 7.71], [1.89, 1.9, 7.71], [1.89, 0.0, 8.87], [0.0, 1.9, 11.46], [0.0, 0.0, 12.61], [1.9, 1.9, 12.61], [1.9, 0.0, 13.76], [0.0, 1.9, 16.23], [0.0, 0.0, 17.38], [1.9, 1.9, 17.38], [1.9, 0.0, 18.53], [0.0, 1.9, 21.0], [0.0, 0.0, 22.15], [1.9, 1.9, 22.15], [1.9, 0.0, 23.3], [0.0, 1.9, 25.75], [-0.0, -0.0, 26.81], [1.9, 1.9, 26.81], [1.89, 0.0, 28.05], [0.09, 0.05, 49.14], [0.21, 0.04, 47.48], [1.96, 0.09, 47.21], [0.01, 1.98, 46.99], [0.01, 0.07, 45.09], [1.86, 1.97, 44.89], [3.61, 1.98, 44.62], [3.72, 1.98, 42.95], [1.83, 0.08, 42.38], [1.72, 0.08, 40.71], [-0.02, 0.01, 40.45], [1.93, 1.94, 40.23], [1.95, 0.05, 38.35], [0.11, 1.99, 38.13], [2.16, 1.89, 37.87], [2.05, 1.89, 36.2], [0.16, -0.0, 35.6], [0.28, -0.01, 33.94], [2.03, 3.79, 33.68], [0.09, 1.89, 33.44], [0.05, 3.78, 31.59], [1.93, 1.89, 31.32], [3.74, 1.89, 31.13], [0.03, 1.89, 29.42]], "largest_force_eV_per_A": 0.073}, "notes_on_the_results": {"warnings": ["r²SCAN all but closes SnO's gap, so its edges are less sure.", "In r²SCAN's narrower gaps the two crystals' bands overlap, so charge that passes between them may make the offsets too small."]}, "run_times": ["structure search with the learned potential PET-MAD and D3 (44 atoms): 92 s on 16 vCPUs (Intel Xeon).", "r²SCAN+rVV10 potentials and edges of a bulk crystal in our DFT code, 2 runs (4 to 16 atoms): 6 to 7 s each on 16 vCPUs (AMD EPYC, Intel Xeon).", "HSE06 band edges of a bulk crystal in our DFT code, 2 runs (4 to 16 atoms): 8 to 13 s each on 16 vCPUs (AMD EPYC, Intel Xeon).", "r²SCAN+rVV10 relaxation of a slab in our DFT code, 3 runs (20 to 44 atoms): 53 to 170 s each on 16 vCPUs (AMD EPYC).", "r²SCAN+rVV10 single point of a slab in our DFT code, 3 runs (20 to 44 atoms): 8 to 59 s each on 16 vCPUs (AMD EPYC, Intel Xeon)."]}